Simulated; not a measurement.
{"material": "Pnnm CrB₄(100) on I4/mmm OsAl₂(001)", "family": "metals on semiconductors and insulators", "design": {"substrate": "OsAl2", "film": "CrB4", "fit": 1}, "method": "One abrupt interface between two stoichiometric slabs in vacuum, at 0 K, with the film strained to the substrate. Indices are on the axes of each space group's standard setting. Each crystal was relaxed beforehand in r²SCAN+rVV10 in VASP. The learned potential PET-MAD ranked its faces and endings, and with D3 chose the arrangement, and but for magnetic metals and some other magnets set the film's thinning and inner displacements and each slab's far face, which DFT holds as they are. r²SCAN+rVV10 in our DFT code (PAW, 480 eV, dipole correction) relaxed up to 6 Å on each side of the interface, and the same atoms of each slab alone, for up to three pairs of endings. The values are those of the pair with the highest work of separation less the cost of its two cuts, which is the potential's less what the bare slabs gain in DFT. Band edges are those of the unstrained bulk crystals in HSE06, plus any spin–orbit shift from r²SCAN in VASP, lined up by the atoms' potentials in each slab's middle, and followed to the interface along any field there.", "check_against_measurements": {"summary": "The barriers were compared with published measurements on 249 pairs, whatever face was measured and with a pair's two barriers related by its measured gap, and were 0.45 eV off for electrons and 0.53 for holes (root mean square), with the largest misses on wide gaps. Their differences between two substrates under one metal beat predicting none, though for electrons only narrowly without the gaps of over 5 eV, but those between two metals on one substrate didn't: they were 0.44 eV off against 0.38, though 70% of those measured at 0.2 eV or more had the right sign. The works were compared with those of 62 pairs, mostly from liquid drops on ceramics or glass and then raised by 28% (the median by which the solid metals' calculated surface energies exceed their liquids' measured surface tensions), and were 0.76 J/m² too high on average, most of all on nitrides, SiC and diamond, and their differences were worse than predicting none (1.04 against 0.54 J/m²). The dipole is unchecked. Where two metals' barriers were calculated to differ by 0.65 eV or more, the measured difference was typically a third of that, so a ranking of metals is the calculation's, and may not hold in real contacts. The 25 electron barriers that were calculated at 0.6 eV or less, with 1.5 eV or more for holes, were 0.5 eV too low on average. About a fifth of the library was added after this comparison: most of its magnets, ordered alloys and semimetals, every crystal of over 24 atoms, and those with Pr, Nd or a noble gas. Eleven electron barriers with those metals, seven of them Cr's, were then 0.77 eV off, or 0.43 without Cr on BN, which was 2.2 eV too low. Three more were stopped unfinished.", "properties": {"electron barrier": {"bar": "missed, with an error in a change of substrate of 0.63 eV, against a bar of 0.40 and 1.31 for predicting no change", "least_change_taken_as_resolved": "0.65 eV"}, "hole barrier": {"bar": "missed, with an error in a change of substrate of 0.80 eV, against a bar of 0.40 and 1.71 for predicting no change", "least_change_taken_as_resolved": "0.8 eV"}}, "failed": {"a barrier's change between two metals on one substrate": "an error of 0.44 eV, against a bar of 0.40 and 0.38 for predicting no change", "work of separation": "an error in a change of 1.04 J/m², against a bar of 0.45 and 0.54 for predicting no change"}}, "known_limit": "Against measurements of liquid metals on crystals with a gap, this method's works of separation did worse than predicting no change. They are those of ideal, clean faces, and can be many times the measured ones, above all on diamond, SiC and nitrides. Our DFT code often warns that a k-mesh, which is shifted off Γ, lacks the crystal's symmetry. For 107 bulk crystals with that warning, the HSE06 gaps were within 0.1 eV of VASP's. Its effect on the slabs is untested.", "warnings": ["Nothing tests how far the two crystals would react in time, or whether this interface could be grown. Other faces, endings or oxygen contents can give very different values."], "caution": "Some of these results are doubtful; see the notes after them.", "substrate": {"formula": "OsAl2", "space_group": "I4/mmm", "lattice_lengths_A": [3.149, 3.149, 8.285], "face": "(001)", "cells_in_the_ending": 1, "outer_planes_before_relaxing": "Al, Os at 1.3 Å, Al at 2.7 Å", "on_the_relaxed_bare_face": "each element's outermost atom lies at a depth of 0.0 Å for Al and 1.3 Å for Os", "hse06_gap_eV": 1.03, "r2scan_rvv10_gap_without_spin_orbit_coupling_eV": 0.5, "spin_orbit_coupling_included": true, "bare_ionisation_energy_eV": 3.93, "bare_electron_affinity_eV": 2.89}, "film": {"formula": "CrB4", "space_group": "Pnnm", "lattice_lengths_A": [4.706, 5.452, 2.845], "face": "(100)", "cells_in_the_ending": 1, "outer_planes_before_relaxing": "Cr, B₂ at 0.9 Å, B₂ at 1.4 Å, Cr at 2.4 Å", "on_the_relaxed_bare_face": "each element's outermost atom lies at a depth of 0.0 Å for Cr and 0.8 Å for B", "note": "The lattice lengths are the unstrained crystal's, and the bare levels the strained film's.", "bare_work_function_eV": 3.87}, "fit": "5 cells of CrB₄(100) on 8 of OsAl₂(001), with [01-1] along [010], in 79.3 Å² and 269 atoms; the film is strained by +3.3% and −1.0% in the plane and −0.3% along its normal", "values": {"electron_barrier_eV": 0.53, "hole_barrier_eV": 0.5, "work_of_separation_J_per_m2": 3.85, "shortest_distance_across_A": 2.26, "interface_dipole_eV": 0.44}, "standard_errors": {}, "definitions": {"electron_barrier_eV": "The substrate's conduction edge less the Fermi level.", "hole_barrier_eV": "The Fermi level less the substrate's valence edge.", "work_of_separation_J_per_m2": "The energy to part the interface into two relaxed slabs, with the film still strained.", "shortest_distance_across_A": "The shortest distance between an atom of the substrate and one of the film.", "interface_dipole_eV": "How far joining raises the film's levels against the substrate's, from where a common vacuum level puts them."}, "search": ["the learned potential PET-MAD, with D3's dispersion, relaxed 30 placings of 3 pairs of endings, and has a work of separation of 3.82 J/m² for this one", "OsAl₂ ends, before relaxing and in one cell of its face, in Al, Os at 1.3 Å, Al at 2.7 Å", "CrB₄ ends, before relaxing and in one cell of its face, in Cr, B₂ at 0.9 Å, B₂ at 1.4 Å, Cr at 2.4 Å"], "other_endings": ["in the same DFT with CrB₄ ending in B₂, B₂ at 0.7 Å, Cr at 1.6 Å, B₂ at 2.5 Å, which ranks 0.60 J/m² behind: electron barrier 0.42 eV, hole barrier 0.61 eV, dipole +1.15 eV and work of separation 3.21 J/m², with a bare work function of 4.46 eV for CrB₄ and B–Al nearest across (its joined cell's furthest atom, of Al, moved 0.32 Å; less sure, for a field in a slab and states deep in a bare slab's gap)", "in the same DFT with CrB₄ ending in B, B at 0.5 Å, Cr at 1.3 Å, B₂ at 2.2 Å (the cut goes through a plane of B₃, and leaves it partly filled, with B), which ranks 0.67 J/m² behind: electron barrier 0.53 eV, hole barrier 0.51 eV, dipole +1.41 eV and work of separation 2.97 J/m², with a bare work function of 4.83 eV for CrB₄ and B–Al nearest across (its joined cell's furthest atom, of B, moved 2.44 Å; less sure, for a field in a slab, states deep in a bare slab's gap and a rearranged joined cell)"], "bonding": "shortest distance across 2.26 Å (Cr–Al, the film's atom first); contacts within 1.17 times their covalent radii and 0.7 Å of both atoms' shortest: Cr–Al 15.1 per nm² at 2.26–2.73 Å, B–Al 5.0 per nm² at 2.34–2.37 Å, Cr–Os 1.3 per nm² at 3.03 Å", "structure": {"cell_A": [[6.298, 0.0, 0.0], [0.0, 12.596, 0.0], [0.0, 0.0, 50.4]], "symbols": "Al Os Al Al Os Al Al Os Al Al Os Al Al Os Al Al Os Al Al Os Al Al Os Al Al Os Al Al Os Al Al Os Al Al Os Al Al Os Al Al Os Al Al Os Al Al Os Al Al Os Al Al Os Al Al Os Al Al Os Al Al Os Al Al Os Al Al Os Al Al Os Al Al Os Al Al Os Al Al Os Al Al Os Al Al Os Al Al Os Al Al Os Al Al Os Al Al Os Al Al Os Al Al Os Al Al Os Al Al Os Al Al Os Al Al Os Al Al Os Al Al Os Al Al Os Al Al Os Al Al Os Al Al Os Al Al Os Al Al Os Al Al Os Al B B B B Cr B B B B Cr B B B B Cr B B B B Cr B B B B Cr B B B B Cr B B B B Cr B B B B Cr B B B B Cr B B B B Cr B B B B Cr B B B B Cr B B B B Cr B B B B Cr B B B B Cr B B B B Cr B B B B Cr B B B B Cr B B B B Cr B B B B Cr B B B B Cr B B B B Cr B B B B Cr B B B B Cr B B B B Cr", "substrate_atoms": 144, "positions_from_the_learned_potential_A": [[0.01, 0.0, 7.47], [1.58, 1.57, 8.78], [0.0, 0.0, 10.1], [1.58, 1.58, 11.58], [0.0, 0.0, 12.89], [1.57, 1.57, 14.22], [0.0, 0.0, 15.69], [1.57, 1.57, 17.03], [0.0, 0.0, 18.37], [1.57, 1.57, 19.83], [0.0, 0.0, 21.17], [1.57, 1.57, 22.51], [0.0, 0.0, 23.98], [1.57, 1.57, 25.31], [6.3, 12.59, 26.62], [1.55, 1.62, 28.12], [6.3, 12.6, 29.21], [1.53, 1.54, 30.85], [0.01, 3.15, 7.47], [1.58, 4.72, 8.78], [0.0, 3.15, 10.1], [1.58, 4.72, 11.58], [0.0, 3.15, 12.89], [1.57, 4.72, 14.22], [0.0, 3.15, 15.69], [1.57, 4.72, 17.03], [0.0, 3.15, 18.37], [1.57, 4.72, 19.83], [0.0, 3.15, 21.17], [1.57, 4.72, 22.51], [0.0, 3.15, 23.98], [1.57, 4.72, 25.31], [0.0, 3.16, 26.61], [1.5, 4.71, 28.23], [6.22, 3.13, 29.55], [1.59, 4.65, 30.97], [0.01, 6.3, 7.47], [1.58, 7.87, 8.78], [0.0, 6.3, 10.1], [1.58, 7.87, 11.58], [0.0, 6.3, 12.89], [1.57, 7.87, 14.22], [0.0, 6.3, 15.69], [1.57, 7.87, 17.03], [0.0, 6.3, 18.37], [1.57, 7.87, 19.83], [0.0, 6.3, 21.17], [1.57, 7.87, 22.51], [0.0, 6.3, 23.98], [1.57, 7.87, 25.31], [0.0, 6.3, 26.64], [1.53, 7.88, 28.17], [0.0, 6.3, 29.62], [1.97, 7.81, 30.76], [0.01, 9.45, 7.47], [1.58, 11.02, 8.78], [0.0, 9.45, 10.1], [1.58, 11.02, 11.58], [0.0, 9.45, 12.89], [1.57, 11.02, 14.22], [0.0, 9.45, 15.69], [1.57, 11.02, 17.03], [0.0, 9.45, 18.37], [1.57, 11.02, 19.83], [0.0, 9.45, 21.17], [1.57, 11.02, 22.51], [0.0, 9.45, 23.98], [1.57, 11.02, 25.31], [6.3, 9.44, 26.61], [1.59, 10.97, 28.09], [0.08, 9.47, 29.57], [1.45, 11.41, 30.72], [3.15, 0.0, 7.47], [4.73, 1.57, 8.78], [3.15, 0.0, 10.1], [4.73, 1.58, 11.58], [3.15, 0.0, 12.89], [4.72, 1.57, 14.22], [3.15, 0.0, 15.69], [4.72, 1.57, 17.03], [3.15, 0.0, 18.37], [4.72, 1.57, 19.83], [3.15, 0.0, 21.17], [4.72, 1.57, 22.51], [3.15, 0.0, 23.98], [4.72, 1.57, 25.31], [3.15, 12.59, 26.64], [4.71, 1.62, 28.08], [3.15, 0.0, 29.3], [4.84, 1.2, 30.71], [3.15, 3.15, 7.47], [4.73, 4.72, 8.78], [3.15, 3.15, 10.1], [4.73, 4.72, 11.58], [3.15, 3.15, 12.89], [4.72, 4.72, 14.22], [3.15, 3.15, 15.69], [4.72, 4.72, 17.03], [3.15, 3.15, 18.37], [4.72, 4.72, 19.83], [3.15, 3.15, 21.17], [4.72, 4.72, 22.51], [3.15, 3.15, 23.98], [4.72, 4.72, 25.31], [3.12, 3.18, 26.65], [4.77, 4.72, 28.16], [3.11, 3.11, 29.41], [4.35, 4.76, 30.73], [3.15, 6.3, 7.47], [4.73, 7.87, 8.78], [3.15, 6.3, 10.1], [4.73, 7.87, 11.58], [3.15, 6.3, 12.89], [4.72, 7.87, 14.22], [3.15, 6.3, 15.69], [4.72, 7.87, 17.03], [3.15, 6.3, 18.37], [4.72, 7.87, 19.83], [3.15, 6.3, 21.17], [4.72, 7.87, 22.51], [3.15, 6.3, 23.98], [4.72, 7.87, 25.31], [3.15, 6.3, 26.67], [4.8, 7.89, 28.23], [3.15, 6.29, 29.28], [4.7, 7.93, 30.95], [3.15, 9.45, 7.47], [4.73, 11.02, 8.78], [3.15, 9.45, 10.1], [4.73, 11.02, 11.58], [3.15, 9.45, 12.89], [4.72, 11.02, 14.22], [3.15, 9.45, 15.69], [4.72, 11.02, 17.03], [3.15, 9.45, 18.37], [4.72, 11.02, 19.83], [3.15, 9.45, 21.17], [4.72, 11.02, 22.51], [3.15, 9.45, 23.98], [4.72, 11.02, 25.31], [3.17, 9.42, 26.65], [4.75, 10.97, 28.13], [3.19, 9.49, 29.43], [4.76, 11.08, 30.87], [4.53, 0.9, 42.93], [1.45, 11.88, 42.69], [4.74, 11.82, 42.84], [6.26, 11.05, 42.47], [3.12, 0.03, 41.71], [5.01, 11.68, 40.94], [0.25, 10.91, 40.62], [4.67, 0.83, 40.37], [1.83, 11.7, 40.09], [6.28, 0.03, 39.34], [4.42, 0.95, 38.56], [1.59, 11.82, 38.3], [4.74, 11.82, 38.03], [0.01, 11.03, 37.77], [3.13, 0.02, 36.99], [4.94, 11.72, 36.16], [0.23, 10.92, 35.95], [4.63, 0.85, 35.56], [1.79, 11.71, 35.46], [0.01, 0.01, 34.59], [4.58, 0.91, 33.58], [1.64, 11.74, 33.41], [4.82, 11.73, 33.11], [0.11, 10.91, 33.17], [3.14, 0.02, 32.28], [5.79, 3.42, 42.93], [2.71, 1.81, 42.69], [6.0, 1.74, 42.84], [1.23, 0.98, 42.47], [4.38, 2.55, 41.71], [6.27, 1.61, 40.94], [1.51, 0.84, 40.62], [5.93, 3.35, 40.37], [3.09, 1.62, 40.09], [1.24, 2.54, 39.34], [5.68, 3.47, 38.56], [2.85, 1.74, 38.3], [6.0, 1.74, 38.03], [1.27, 0.95, 37.77], [4.39, 2.54, 36.99], [6.21, 1.63, 36.16], [1.49, 0.83, 35.93], [5.91, 3.37, 35.6], [3.05, 1.64, 35.49], [1.29, 2.54, 34.65], [5.88, 3.44, 33.68], [2.95, 1.73, 33.52], [6.11, 1.74, 33.18], [1.41, 0.91, 33.09], [4.41, 2.74, 32.35], [0.75, 5.94, 42.93], [3.97, 4.33, 42.69], [0.96, 4.26, 42.84], [2.49, 3.5, 42.47], [5.64, 5.07, 41.71], [1.23, 4.13, 40.94], [2.77, 3.36, 40.62], [0.9, 5.87, 40.37], [4.35, 4.14, 40.09], [2.5, 5.06, 39.34], [0.64, 5.99, 38.56], [4.11, 4.26, 38.3], [0.96, 4.26, 38.03], [2.53, 3.47, 37.77], [5.65, 5.06, 36.99], [1.19, 4.13, 36.22], [2.77, 3.35, 35.97], [0.88, 5.88, 35.68], [4.33, 4.16, 35.53], [2.56, 5.07, 34.71], [0.78, 5.95, 33.87], [4.24, 4.28, 33.66], [1.12, 4.26, 33.25], [2.7, 3.46, 33.25], [5.82, 5.19, 32.42], [2.01, 8.46, 42.93], [5.23, 6.84, 42.69], [2.22, 6.78, 42.84], [3.74, 6.01, 42.47], [0.6, 7.59, 41.71], [2.49, 6.64, 40.94], [4.03, 5.88, 40.62], [2.15, 8.39, 40.37], [5.61, 6.66, 40.09], [3.76, 7.58, 39.34], [1.9, 8.51, 38.56], [5.37, 6.78, 38.3], [2.22, 6.78, 38.03], [3.79, 5.99, 37.77], [0.61, 7.58, 36.99], [2.46, 6.66, 36.24], [4.03, 5.87, 36.0], [2.12, 8.39, 35.67], [5.59, 6.67, 35.54], [3.76, 7.55, 34.72], [1.95, 8.41, 33.84], [5.41, 6.73, 33.74], [2.3, 6.74, 33.29], [3.9, 5.96, 33.26], [0.46, 7.47, 32.42], [3.27, 10.98, 42.93], [0.19, 9.36, 42.69], [3.48, 9.3, 42.84], [5.0, 8.53, 42.47], [1.86, 10.11, 41.71], [3.75, 9.16, 40.94], [5.29, 8.39, 40.62], [3.41, 10.9, 40.37], [0.57, 9.18, 40.09], [5.02, 10.1, 39.34], [3.16, 11.03, 38.56], [0.33, 9.3, 38.3], [3.48, 9.3, 38.03], [5.05, 8.51, 37.77], [1.87, 10.1, 36.99], [3.7, 9.2, 36.21], [5.28, 8.41, 35.98], [3.36, 10.93, 35.59], [0.55, 9.18, 35.47], [5.03, 10.08, 34.66], [3.26, 10.94, 33.67], [0.34, 9.22, 33.58], [3.53, 9.2, 33.31], [5.1, 8.42, 33.21], [1.87, 9.86, 32.35]], "relaxed_positions_A": [[0.01, 0.0, 7.47], [1.58, 1.57, 8.78], [0.0, 0.0, 10.1], [1.58, 1.58, 11.58], [0.0, 0.0, 12.89], [1.57, 1.57, 14.22], [0.0, 0.0, 15.69], [1.57, 1.57, 17.03], [0.0, 0.0, 18.37], [1.57, 1.57, 19.83], [0.0, 0.0, 21.17], [1.57, 1.57, 22.51], [0.0, 0.0, 23.98], [1.57, 1.57, 25.31], [6.29, 12.58, 26.64], [1.57, 1.57, 28.08], [6.29, 12.6, 29.21], [1.49, 1.54, 30.86], [0.01, 3.15, 7.47], [1.58, 4.72, 8.78], [0.0, 3.15, 10.1], [1.58, 4.72, 11.58], [0.0, 3.15, 12.89], [1.57, 4.72, 14.22], [0.0, 3.15, 15.69], [1.57, 4.72, 17.03], [0.0, 3.15, 18.37], [1.57, 4.72, 19.83], [0.0, 3.15, 21.17], [1.57, 4.72, 22.51], [0.0, 3.15, 23.98], [1.57, 4.72, 25.31], [0.01, 3.15, 26.65], [1.53, 4.72, 28.22], [6.24, 3.1, 29.43], [1.57, 4.55, 31.02], [0.01, 6.3, 7.47], [1.58, 7.87, 8.78], [0.0, 6.3, 10.1], [1.58, 7.87, 11.58], [0.0, 6.3, 12.89], [1.57, 7.87, 14.22], [0.0, 6.3, 15.69], [1.57, 7.87, 17.03], [0.0, 6.3, 18.37], [1.57, 7.87, 19.83], [0.0, 6.3, 21.17], [1.57, 7.87, 22.51], [0.0, 6.3, 23.98], [1.57, 7.87, 25.31], [0.02, 6.31, 26.66], [1.55, 7.88, 28.22], [0.04, 6.27, 29.66], [1.96, 7.84, 30.82], [0.01, 9.45, 7.47], [1.58, 11.02, 8.78], [0.0, 9.45, 10.1], [1.58, 11.02, 11.58], [0.0, 9.45, 12.89], [1.57, 11.02, 14.22], [0.0, 9.45, 15.69], [1.57, 11.02, 17.03], [0.0, 9.45, 18.37], [1.57, 11.02, 19.83], [0.0, 9.45, 21.17], [1.57, 11.02, 22.51], [0.0, 9.45, 23.98], [1.57, 11.02, 25.31], [6.3, 9.43, 26.65], [1.59, 10.98, 28.11], [0.09, 9.46, 29.62], [1.45, 11.46, 30.74], [3.15, 0.0, 7.47], [4.73, 1.57, 8.78], [3.15, 0.0, 10.1], [4.73, 1.58, 11.58], [3.15, 0.0, 12.89], [4.72, 1.57, 14.22], [3.15, 0.0, 15.69], [4.72, 1.57, 17.03], [3.15, 0.0, 18.37], [4.72, 1.57, 19.83], [3.15, 0.0, 21.17], [4.72, 1.57, 22.51], [3.15, 0.0, 23.98], [4.72, 1.57, 25.31], [3.15, 12.57, 26.65], [4.69, 1.58, 28.06], [3.15, -0.0, 29.31], [4.84, 1.23, 30.72], [3.15, 3.15, 7.47], [4.73, 4.72, 8.78], [3.15, 3.15, 10.1], [4.73, 4.72, 11.58], [3.15, 3.15, 12.89], [4.72, 4.72, 14.22], [3.15, 3.15, 15.69], [4.72, 4.72, 17.03], [3.15, 3.15, 18.37], [4.72, 4.72, 19.83], [3.15, 3.15, 21.17], [4.72, 4.72, 22.51], [3.15, 3.15, 23.98], [4.72, 4.72, 25.31], [3.12, 3.17, 26.67], [4.77, 4.72, 28.13], [3.11, 3.09, 29.38], [4.5, 4.59, 30.67], [3.15, 6.3, 7.47], [4.73, 7.87, 8.78], [3.15, 6.3, 10.1], [4.73, 7.87, 11.58], [3.15, 6.3, 12.89], [4.72, 7.87, 14.22], [3.15, 6.3, 15.69], [4.72, 7.87, 17.03], [3.15, 6.3, 18.37], [4.72, 7.87, 19.83], [3.15, 6.3, 21.17], [4.72, 7.87, 22.51], [3.15, 6.3, 23.98], [4.72, 7.87, 25.31], [3.15, 6.31, 26.7], [4.81, 7.89, 28.26], [3.2, 6.27, 29.39], [4.7, 7.96, 31.0], [3.15, 9.45, 7.47], [4.73, 11.02, 8.78], [3.15, 9.45, 10.1], [4.73, 11.02, 11.58], [3.15, 9.45, 12.89], [4.72, 11.02, 14.22], [3.15, 9.45, 15.69], [4.72, 11.02, 17.03], [3.15, 9.45, 18.37], [4.72, 11.02, 19.83], [3.15, 9.45, 21.17], [4.72, 11.02, 22.51], [3.15, 9.45, 23.98], [4.72, 11.02, 25.31], [3.18, 9.42, 26.69], [4.75, 10.98, 28.14], [3.19, 9.48, 29.45], [4.78, 11.11, 30.94], [4.48, 0.98, 42.99], [1.41, 11.96, 42.74], [4.69, 11.89, 42.9], [6.22, 11.13, 42.53], [3.07, 0.11, 41.76], [4.96, 11.76, 40.99], [0.21, 10.99, 40.68], [4.63, 0.91, 40.43], [1.78, 11.78, 40.15], [6.23, 0.1, 39.39], [4.37, 1.03, 38.61], [1.55, 11.9, 38.35], [4.7, 11.9, 38.08], [-0.03, 11.11, 37.82], [3.09, 0.1, 37.04], [4.92, 11.79, 36.22], [0.2, 11.0, 35.98], [4.6, 0.92, 35.62], [1.77, 11.77, 35.46], [-0.04, 0.09, 34.64], [4.5, 0.99, 33.68], [1.59, 11.83, 33.5], [4.76, 11.81, 33.2], [0.07, 10.99, 33.2], [3.09, 0.08, 32.34], [5.74, 3.5, 42.99], [2.67, 1.88, 42.74], [5.95, 1.82, 42.9], [1.18, 1.05, 42.53], [4.33, 2.63, 41.76], [6.22, 1.68, 40.99], [1.47, 0.92, 40.68], [5.89, 3.43, 40.43], [3.04, 1.7, 40.15], [1.19, 2.62, 39.39], [5.63, 3.55, 38.61], [2.81, 1.82, 38.35], [5.96, 1.82, 38.08], [1.22, 1.03, 37.82], [4.34, 2.62, 37.04], [6.18, 1.7, 36.21], [1.45, 0.91, 35.97], [5.87, 3.44, 35.65], [3.02, 1.7, 35.49], [1.23, 2.62, 34.69], [5.75, 3.55, 33.78], [2.89, 1.8, 33.56], [6.03, 1.84, 33.22], [1.35, 0.99, 33.13], [4.35, 2.75, 32.39], [0.7, 6.02, 42.99], [3.93, 4.4, 42.74], [0.91, 4.34, 42.9], [2.44, 3.57, 42.53], [5.59, 5.15, 41.76], [1.18, 4.2, 40.99], [2.72, 3.43, 40.68], [0.85, 5.94, 40.43], [4.3, 4.22, 40.15], [2.45, 5.14, 39.39], [0.59, 6.07, 38.61], [4.07, 4.34, 38.35], [0.92, 4.34, 38.08], [2.48, 3.55, 37.82], [5.6, 5.14, 37.04], [1.15, 4.21, 36.25], [2.72, 3.43, 35.99], [0.84, 5.95, 35.73], [4.3, 4.23, 35.51], [2.48, 5.16, 34.73], [0.69, 6.07, 33.92], [4.13, 4.37, 33.59], [1.01, 4.34, 33.28], [2.6, 3.54, 33.24], [5.7, 5.33, 32.49], [1.96, 8.54, 42.99], [5.19, 6.92, 42.74], [2.17, 6.86, 42.9], [3.7, 6.09, 42.53], [0.55, 7.66, 41.76], [2.44, 6.72, 40.99], [3.98, 5.95, 40.68], [2.11, 8.46, 40.43], [5.56, 6.74, 40.15], [3.71, 7.66, 39.39], [1.85, 8.59, 38.61], [5.33, 6.86, 38.35], [2.18, 6.86, 38.08], [3.74, 6.07, 37.82], [0.57, 7.66, 37.04], [2.42, 6.73, 36.28], [3.98, 5.94, 36.02], [2.09, 8.47, 35.75], [5.56, 6.75, 35.56], [3.7, 7.64, 34.76], [1.84, 8.54, 33.96], [5.36, 6.84, 33.77], [2.2, 6.87, 33.34], [3.85, 6.06, 33.36], [0.41, 7.62, 32.46], [3.22, 11.05, 42.99], [0.15, 9.44, 42.74], [3.43, 9.37, 42.9], [4.96, 8.61, 42.53], [1.81, 10.18, 41.76], [3.7, 9.24, 40.99], [5.24, 8.47, 40.68], [3.37, 10.98, 40.43], [0.52, 9.26, 40.15], [4.97, 10.18, 39.39], [3.11, 11.11, 38.61], [0.29, 9.38, 38.35], [3.44, 9.38, 38.08], [5.0, 8.59, 37.82], [1.83, 10.18, 37.04], [3.67, 9.27, 36.26], [5.24, 8.49, 36.01], [3.34, 11.0, 35.65], [0.53, 9.25, 35.49], [4.97, 10.17, 34.71], [3.18, 11.04, 33.77], [0.28, 9.33, 33.64], [3.45, 9.31, 33.4], [5.04, 8.53, 33.26], [1.82, 9.94, 32.42]], "largest_force_eV_per_A": 0.074}, "notes_on_the_results": {"warnings": ["The slab of OsAl₂ carries a field, by which its levels are put 0.33 eV higher at the interface than in its middle. The values are less sure for that.", "Alone, the slab of OsAl₂ has states deep in its gap, as a face that isn't fully reconstructed does. Its bare levels, the dipole and the work may therefore be far from a real surface's, and so may the line-up where the crystals hardly bond."]}, "run_times": ["structure search with the learned potential PET-MAD and D3 (269 atoms): 565 s on 16 vCPUs (AMD EPYC).", "r²SCAN+rVV10 potentials and edges of a bulk crystal in our DFT code (3 atoms): 3 s on 16 vCPUs (AMD EPYC).", "HSE06 band edges of a bulk crystal in our DFT code (3 atoms): 5 s on 16 vCPUs (AMD EPYC).", "r²SCAN+rVV10 relaxation of a slab in our DFT code, 7 runs (125 to 269 atoms): 148 to 1,990 s each on 16 vCPUs (AMD EPYC, Intel Xeon).", "r²SCAN+rVV10 single point of a slab in our DFT code, 3 runs (269 atoms): 382 to 513 s each on 60 vCPUs (Intel Xeon).", "r²SCAN+rVV10 single point of a slab in our DFT code, 4 runs (125 to 144 atoms): 82 to 192 s each on 16 vCPUs (AMD EPYC, Intel Xeon)."]}